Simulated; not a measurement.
{"series": "The 180° wall on (10-10), the zigzag inversion boundary IDB*, in AlN with about 33% of its Al replaced, in arrangement 2", "what_changes": "the guests", "about": "These values are gathered from the members' own records, and the series may have further members that aren't given here. A pair of members is compared in the methods that have both. The methods disagree on it if two put it in opposite orders, each by more than any stated margin, and it's otherwise too close to tell if one is within that margin. Signs are counted likewise. A percentage is null where the mean size is within the margin. Agreement between methods doesn't show that they're right.", "quantities": [{"quantity": "the wall's energy, in mJ/m²", "methods_and_checks": ["Plane-wave PAW DFT at 0 K in the DFT code. The structures are r²SCAN+rVV10's, and the other methods are single points on those, scaled to their own lattices. No directly measured wall energy was found to check these against."], "members": [{"member": "Ga", "r²SCAN+rVV10": 288.0, "r²SCAN": 274.0, "PBEsol": 278.0, "LDA": 296.0, "HSE06": 274.0}, {"member": "Sc", "r²SCAN+rVV10": 136.0, "r²SCAN": 129.0, "PBEsol": 131.0, "LDA": 138.0, "HSE06": 128.0}, {"member": "Y", "r²SCAN+rVV10": 53.0, "r²SCAN": 47.0, "PBEsol": 58.0, "LDA": 61.0, "HSE06": 46.0}], "agreement": {"margin": 10.0, "all methods": {"on_each_member's_sign": {"agree": 3, "disagree": 0}, "on_each_pair's_order": {"agree": 3, "disagree": 0}}, "r²SCAN against r²SCAN+rVV10": {"on_each_member's_sign": {"agree": 3, "disagree": 0}, "on_each_pair's_order": {"agree": 3, "disagree": 0}, "mean_difference": -9.0, "mean_absolute_difference_as_percent_of_the_mean_size": 5.7, "mean_absolute_difference_in_changes_between_members_as_percent_of_their_mean_size": 3.4}, "PBEsol against r²SCAN+rVV10": {"on_each_member's_sign": {"agree": 3, "disagree": 0}, "on_each_pair's_order": {"agree": 3, "disagree": 0}, "mean_difference": -3.33, "mean_absolute_difference_as_percent_of_the_mean_size": 4.2, "mean_absolute_difference_in_changes_between_members_as_percent_of_their_mean_size": 6.4}, "LDA against r²SCAN+rVV10": {"on_each_member's_sign": {"agree": 3, "disagree": 0}, "on_each_pair's_order": {"agree": 3, "disagree": 0}, "mean_difference": 6.0, "mean_absolute_difference_as_percent_of_the_mean_size": 3.8, "mean_absolute_difference_in_changes_between_members_as_percent_of_their_mean_size": 2.6}, "HSE06 against r²SCAN+rVV10": {"on_each_member's_sign": {"agree": 3, "disagree": 0}, "on_each_pair's_order": {"agree": 3, "disagree": 0}, "mean_difference": -9.67, "mean_absolute_difference_as_percent_of_the_mean_size": 6.1, "mean_absolute_difference_in_changes_between_members_as_percent_of_their_mean_size": 3.0}}}, {"quantity": "the mean barrier to one step of the wall, in mJ/m²", "methods_and_checks": ["Plane-wave PAW DFT at 0 K in the DFT code. The structures are r²SCAN+rVV10's, and the other methods are single points on those, scaled to their own lattices. These barriers are for a periodic cell, and none has been checked against a measurement. In AlN eight defects' effects on one changed by 100% of their mean size, on average, in a cell of twice the area. The wall was held flat, so that all the rows of atoms in one plane reverse together. A wall that moves row by row meets lower barriers."], "members": [{"member": "Ga", "r²SCAN+rVV10": 600.0, "r²SCAN": 598.0, "PBEsol": 552.0, "LDA": 579.0, "HSE06": 595.0}, {"member": "Sc", "r²SCAN+rVV10": 349.0, "r²SCAN": 350.0, "PBEsol": 308.0, "LDA": 323.0, "HSE06": 342.0}, {"member": "Y", "r²SCAN+rVV10": 367.0, "r²SCAN": 365.0, "PBEsol": 323.0, "LDA": 340.0, "HSE06": 358.0}], "agreement": {"margin": 10.0, "all methods": {"on_each_member's_sign": {"agree": 3, "disagree": 0}, "on_each_pair's_order": {"agree": 3, "disagree": 0}}, "r²SCAN against r²SCAN+rVV10": {"on_each_member's_sign": {"agree": 3, "disagree": 0}, "on_each_pair's_order": {"agree": 3, "disagree": 0}, "mean_difference": -1.0, "mean_absolute_difference_as_percent_of_the_mean_size": 0.4, "mean_absolute_difference_in_changes_between_members_as_percent_of_their_mean_size": 1.2}, "PBEsol against r²SCAN+rVV10": {"on_each_member's_sign": {"agree": 3, "disagree": 0}, "on_each_pair's_order": {"agree": 3, "disagree": 0}, "mean_difference": -44.3, "mean_absolute_difference_as_percent_of_the_mean_size": 10.1, "mean_absolute_difference_in_changes_between_members_as_percent_of_their_mean_size": 2.8}, "LDA against r²SCAN+rVV10": {"on_each_member's_sign": {"agree": 3, "disagree": 0}, "on_each_pair's_order": {"agree": 3, "disagree": 0}, "mean_difference": -24.7, "mean_absolute_difference_as_percent_of_the_mean_size": 5.6, "mean_absolute_difference_in_changes_between_members_as_percent_of_their_mean_size": 2.4}, "HSE06 against r²SCAN+rVV10": {"on_each_member's_sign": {"agree": 3, "disagree": 0}, "on_each_pair's_order": {"agree": 3, "disagree": 0}, "mean_difference": -7.0, "mean_absolute_difference_as_percent_of_the_mean_size": 1.6, "mean_absolute_difference_in_changes_between_members_as_percent_of_their_mean_size": 1.6}}}]}